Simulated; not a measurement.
{"material": "P-6m2 TaN(10-10) on P-4m2 InGaSb₂(100) [zincblende (110)]", "family": "metals on semiconductors and insulators", "design": {"substrate": "InGaSb2", "film": "TaN P-6m2", "fit": 1}, "method": "One abrupt interface between two stoichiometric slabs in vacuum, at 0 K, with the film strained to the substrate. Indices are on the axes of each space group's standard setting. Each crystal was relaxed beforehand in r²SCAN+rVV10 in VASP. The learned potential PET-MAD ranked its faces and endings, and with D3 chose the arrangement, and but for magnetic metals and some other magnets set the film's thinning and inner displacements and each slab's far face, which DFT holds as they are. r²SCAN+rVV10 in our DFT code (PAW, 480 eV, dipole correction) relaxed up to 6 Å on each side of the interface, and the same atoms of each slab alone, for up to three pairs of endings. The values are those of the pair with the highest work of separation less the cost of its two cuts, which is the potential's less what the bare slabs gain in DFT. Band edges are those of the unstrained bulk crystals in HSE06, plus any spin–orbit shift from r²SCAN in VASP, lined up by the atoms' potentials in each slab's middle, and followed to the interface along any field there.", "check_against_measurements": {"summary": "The barriers were compared with published measurements on 249 pairs, whatever face was measured and with a pair's two barriers related by its measured gap, and were 0.45 eV off for electrons and 0.53 for holes (root mean square), with the largest misses on wide gaps. Their differences between two substrates under one metal beat predicting none, though for electrons only narrowly without the gaps of over 5 eV, but those between two metals on one substrate didn't: they were 0.44 eV off against 0.38, though 70% of those measured at 0.2 eV or more had the right sign. The works were compared with those of 62 pairs, mostly from liquid drops on ceramics or glass and then raised by 28% (the median by which the solid metals' calculated surface energies exceed their liquids' measured surface tensions), and were 0.76 J/m² too high on average, most of all on nitrides, SiC and diamond, and their differences were worse than predicting none (1.04 against 0.54 J/m²). The dipole is unchecked. Where two metals' barriers were calculated to differ by 0.65 eV or more, the measured difference was typically a third of that, so a ranking of metals is the calculation's, and may not hold in real contacts. The 25 electron barriers that were calculated at 0.6 eV or less, with 1.5 eV or more for holes, were 0.5 eV too low on average. About a fifth of the library was added after this comparison: most of its magnets, ordered alloys and semimetals, every crystal of over 24 atoms, and those with Pr, Nd or a noble gas. Eleven electron barriers with those metals, seven of them Cr's, were then 0.77 eV off, or 0.43 without Cr on BN, which was 2.2 eV too low. Three more were stopped unfinished.", "properties": {"electron barrier": {"bar": "missed, with an error in a change of substrate of 0.63 eV, against a bar of 0.40 and 1.31 for predicting no change", "least_change_taken_as_resolved": "0.65 eV"}, "hole barrier": {"bar": "missed, with an error in a change of substrate of 0.80 eV, against a bar of 0.40 and 1.71 for predicting no change", "least_change_taken_as_resolved": "0.8 eV"}}, "failed": {"a barrier's change between two metals on one substrate": "an error of 0.44 eV, against a bar of 0.40 and 0.38 for predicting no change", "work of separation": "an error in a change of 1.04 J/m², against a bar of 0.45 and 0.54 for predicting no change"}}, "known_limit": "Against measurements of liquid metals on crystals with a gap, this method's works of separation did worse than predicting no change. They are those of ideal, clean faces, and can be many times the measured ones, above all on diamond, SiC and nitrides.", "warnings": ["Under this face, InGaSb₂'s ordered cell has planes with unlike shares of In and Ga, where a random alloy's are alike. So its bare levels and the values belong to this ordering and ending, and needn't be the alloy's.", "InGaSb₂ is a small ordered cell, which stands for a crystal whose mixed atoms are usually disordered. Its gap and band edges may differ from a random one's by a few tenths of an eV.", "Nothing tests how far the two crystals would react in time, or whether this interface could be grown. Other faces, endings or oxygen contents can give very different values."], "caution": "Some of these results are doubtful; see the notes after them.", "substrate": {"formula": "InGaSb2", "space_group": "P-4m2", "lattice_lengths_A": [4.445, 4.445, 6.388], "face": "(100)", "cells_in_the_ending": 1, "outer_planes_before_relaxing": "GaSb, InSb at 2.2 Å", "on_the_relaxed_bare_face": "each element's outermost atom lies at a depth of 0.0 Å for Sb, 0.9 Å for Ga and 2.4 Å for In", "hse06_gap_eV": 0.11, "r2scan_rvv10_gap_without_spin_orbit_coupling_eV": 0.06, "spin_orbit_coupling_included": true, "bare_ionisation_energy_eV": 4.58, "bare_electron_affinity_eV": 4.47}, "film": {"formula": "TaN", "space_group": "P-6m2", "lattice_lengths_A": [2.931, 2.931, 2.881], "face": "(10-10)", "cells_in_the_ending": 1, "outer_planes_before_relaxing": "N, Ta at 0.8 Å, N at 2.5 Å", "on_the_relaxed_bare_face": "each element's outermost atom lies at a depth of 0.0 Å for N and 0.6 Å for Ta", "note": "The lattice lengths are the unstrained crystal's, and the bare levels the strained film's.", "bare_work_function_eV": 5.42}, "fit": "10 cells of TaN(10-10) on 3 of InGaSb₂(100), with [1-216] along [001], in 85.2 Å² and 160 atoms; the film is strained by +2.2% and −1.3% in the plane and −0.1% along its normal", "values": {"electron_barrier_eV": -0.38, "hole_barrier_eV": 0.5, "work_of_separation_J_per_m2": 0.53, "shortest_distance_across_A": 2.0, "interface_dipole_eV": 1.33}, "standard_errors": {"work_of_separation_J_per_m2": 0.01, "electron_barrier_eV": 0.44, "hole_barrier_eV": 0.44, "interface_dipole_eV": 0.41, "shortest_distance_across_A": 0.09}, "definitions": {"electron_barrier_eV": "The substrate's conduction edge less the Fermi level.", "hole_barrier_eV": "The Fermi level less the substrate's valence edge.", "work_of_separation_J_per_m2": "The energy to part the interface into two relaxed slabs, with the film still strained.", "shortest_distance_across_A": "The shortest distance between an atom of the substrate and one of the film.", "interface_dipole_eV": "How far joining raises the film's levels against the substrate's, from where a common vacuum level puts them.", "standard_errors": "Rough allowances for tied endings, a field in a slab, charge in r²SCAN's bands or a semimetal's gap on the k-mesh. They aren't statistical, and leave out the method's own error."}, "search": ["the learned potential PET-MAD, with D3's dispersion, relaxed 32 placings of 2 pairs of endings, and has a work of separation of 0.41 J/m² for this one", "InGaSb₂ ends, before relaxing and in one cell of its face, in GaSb, InSb at 2.2 Å", "TaN ends, before relaxing and in one cell of its face, in N, Ta at 0.8 Å, N at 2.5 Å", "InGaSb₂'s indices are on its ordered cell's axes, and its (100) is the (110) face of its parent zincblende"], "other_endings": ["in the same DFT with InGaSb₂ ending in InSb, GaSb at 2.2 Å, which ranks 0.02 J/m² behind: electron barrier 0.03 eV, hole barrier 0.08 eV, dipole +1.06 eV and work of separation 0.51 J/m², with a bare ionisation energy of 4.44 eV for InGaSb₂ and N–Sb nearest across (its joined cell's furthest atom, of In, moved 0.41 Å; less sure, for charge in r²SCAN's own bands)", "another pair of endings ties with the first, in this ranking or in the potential's alone, so its values could have come first"], "bonding": "shortest distance across 2.00 Å (N–Ga, the film's atom first); contacts within 1.17 times their covalent radii and 0.7 Å of both atoms' shortest: N–Ga 3.5 per nm² at 2.00–2.08 Å, N–Sb 2.3 per nm² at 2.15 Å, Ta–Sb 1.2 per nm² at 2.95 Å", "structure": {"cell_A": [[0.0, 6.388, 0.0], [-13.334, 0.0, 0.0], [0.0, 0.0, 46.08]], "symbols": "In Sb Ga Sb In Sb Ga Sb In Sb Ga Sb In Sb Ga Sb In Sb Ga Sb In Sb Ga Sb In Sb Ga Sb In Sb Ga Sb In Sb Ga Sb In Sb Ga Sb In Sb Ga Sb In Sb Ga Sb In Sb Ga Sb In Sb Ga Sb In Sb Ga Sb Ta N Ta N Ta N Ta N Ta N Ta N Ta N Ta N Ta N Ta N Ta N Ta N Ta N Ta N Ta N Ta N Ta N Ta N Ta N Ta N Ta N Ta N Ta N Ta N Ta N Ta N Ta N Ta N Ta N Ta N Ta N Ta N Ta N Ta N Ta N Ta N Ta N Ta N Ta N Ta N Ta N Ta N Ta N Ta N Ta N Ta N Ta N Ta N Ta N Ta N", "substrate_atoms": 60, "positions_from_the_learned_potential_A": [[-8.9, 5.94, 7.32], [-6.67, 4.46, 6.57], [-6.66, 3.25, 8.95], [-8.89, 1.75, 9.01], [-8.89, 0.0, 11.23], [-6.67, 4.68, 11.23], [-6.67, 3.19, 13.45], [-8.89, 1.71, 13.45], [-8.89, 0.0, 15.67], [-6.67, 4.68, 15.67], [-6.67, 3.19, 17.89], [-8.89, 1.71, 17.89], [-8.89, 0.0, 20.11], [-6.67, 4.68, 20.11], [-6.75, 3.18, 22.32], [-8.89, 1.62, 22.43], [-8.9, 0.15, 24.89], [-6.71, 4.81, 24.47], [-6.42, 3.41, 26.65], [-8.98, 2.46, 26.62], [-4.45, 5.94, 7.32], [-2.23, 4.46, 6.57], [-2.22, 3.25, 8.95], [-4.44, 1.75, 9.01], [-4.44, 0.0, 11.23], [-2.22, 4.68, 11.23], [-2.22, 3.19, 13.45], [-4.44, 1.71, 13.45], [-4.44, 0.0, 15.67], [-2.22, 4.68, 15.67], [-2.22, 3.19, 17.89], [-4.44, 1.71, 17.89], [-4.44, 0.0, 20.11], [-2.22, 4.68, 20.11], [-2.23, 3.23, 22.34], [-4.45, 1.76, 22.32], [-4.34, 6.17, 24.28], [-2.21, 4.48, 24.68], [-2.11, 2.55, 26.64], [-4.56, 1.52, 26.5], [-0.01, 5.94, 7.32], [-11.12, 4.46, 6.57], [-11.11, 3.25, 8.95], [-13.33, 1.75, 9.01], [0.0, 0.0, 11.23], [-11.11, 4.68, 11.23], [-11.11, 3.19, 13.45], [0.0, 1.71, 13.45], [0.0, 0.0, 15.67], [-11.11, 4.68, 15.67], [-11.11, 3.19, 17.89], [0.0, 1.71, 17.89], [0.0, 0.0, 20.11], [-11.11, 4.68, 20.11], [-11.03, 3.18, 22.33], [-0.0, 1.8, 22.25], [-0.1, 6.2, 24.16], [-11.07, 4.81, 24.48], [-11.67, 3.46, 26.67], [-13.16, 1.4, 26.38], [-3.98, 3.04, 39.51], [-5.98, 3.67, 38.69], [-5.32, 2.4, 37.01], [-7.32, 3.04, 36.16], [-3.99, 3.04, 34.48], [-5.98, 3.68, 33.63], [-5.32, 2.4, 31.93], [-7.32, 3.03, 31.11], [-6.68, 1.72, 29.41], [-6.05, 3.68, 28.61], [-10.65, 3.04, 39.51], [-12.65, 3.67, 38.69], [-11.98, 2.4, 37.01], [-0.65, 3.04, 36.16], [-10.65, 3.04, 34.48], [-12.65, 3.68, 33.63], [-11.99, 2.39, 31.94], [-0.65, 3.03, 31.07], [-13.29, 1.73, 29.3], [-12.57, 3.7, 28.6], [-7.98, 4.31, 39.51], [-9.98, 4.95, 38.69], [-9.32, 3.67, 37.01], [-11.32, 4.31, 36.16], [-7.99, 4.31, 34.48], [-9.98, 4.95, 33.63], [-9.32, 3.67, 31.95], [-11.33, 4.31, 31.12], [-10.65, 3.03, 29.41], [-9.97, 4.93, 28.75], [-5.31, 5.59, 39.51], [-7.31, 6.23, 38.69], [-6.65, 4.95, 37.01], [-8.65, 5.59, 36.16], [-5.32, 5.59, 34.48], [-7.32, 6.23, 33.63], [-6.65, 4.95, 31.94], [-8.65, 5.59, 31.14], [-8.0, 4.36, 29.4], [-7.32, 6.23, 28.73], [-1.31, 4.31, 39.51], [-3.31, 4.95, 38.69], [-2.65, 3.67, 37.01], [-4.65, 4.31, 36.16], [-1.32, 4.31, 34.48], [-3.32, 4.95, 33.63], [-2.65, 3.67, 31.93], [-4.66, 4.31, 31.1], [-3.98, 3.08, 29.39], [-3.33, 4.96, 28.72], [-11.98, 5.59, 39.51], [-0.65, 6.23, 38.69], [-13.32, 4.95, 37.01], [-1.99, 5.59, 36.16], [-11.99, 5.59, 34.48], [-0.65, 6.23, 33.63], [-13.32, 4.95, 31.94], [-1.99, 5.59, 31.12], [-1.33, 4.34, 29.37], [-0.67, 6.19, 28.77], [-9.31, 0.48, 39.51], [-11.31, 1.12, 38.69], [-10.65, 6.23, 37.01], [-12.65, 0.48, 36.16], [-9.32, 0.48, 34.48], [-11.32, 1.12, 33.63], [-10.65, 6.23, 31.95], [-12.65, 0.48, 31.12], [-11.96, 5.6, 29.39], [-11.27, 1.1, 28.77], [-6.65, 1.76, 39.51], [-8.65, 2.4, 38.69], [-7.98, 1.12, 37.01], [-9.99, 1.76, 36.16], [-6.65, 1.76, 34.48], [-8.65, 2.4, 33.63], [-7.98, 1.12, 31.95], [-9.98, 1.75, 31.14], [-9.34, 0.44, 29.4], [-8.66, 2.37, 28.72], [-2.65, 0.48, 39.51], [-4.65, 1.12, 38.69], [-3.98, 6.23, 37.01], [-5.99, 0.48, 36.16], [-2.65, 0.48, 34.48], [-4.65, 1.12, 33.63], [-3.98, 6.23, 31.93], [-5.98, 0.48, 31.11], [-5.33, 5.59, 29.37], [-4.65, 1.13, 28.62], [-13.31, 1.76, 39.51], [-1.98, 2.4, 38.69], [-1.32, 1.12, 37.01], [-3.32, 1.76, 36.16], [-13.32, 1.76, 34.48], [-1.98, 2.4, 33.63], [-1.31, 1.12, 31.93], [-3.32, 1.76, 31.09], [-2.63, 0.45, 29.38], [-2.02, 2.43, 28.65]], "relaxed_positions_A": [[-8.9, 5.94, 7.32], [-6.67, 4.46, 6.57], [-6.66, 3.25, 8.95], [-8.89, 1.75, 9.01], [-8.89, 0.0, 11.23], [-6.67, 4.68, 11.23], [-6.67, 3.19, 13.45], [-8.89, 1.71, 13.45], [-8.89, 0.0, 15.67], [-6.67, 4.68, 15.67], [-6.67, 3.19, 17.89], [-8.89, 1.71, 17.89], [-8.89, 0.0, 20.11], [-6.67, 4.68, 20.11], [-6.75, 3.19, 22.34], [-8.88, 1.63, 22.43], [-8.89, 0.21, 24.93], [-6.71, 4.82, 24.48], [-6.39, 3.39, 26.67], [-9.0, 2.56, 26.6], [-4.45, 5.94, 7.32], [-2.23, 4.46, 6.57], [-2.22, 3.25, 8.95], [-4.44, 1.75, 9.01], [-4.44, 0.0, 11.23], [-2.22, 4.68, 11.23], [-2.22, 3.19, 13.45], [-4.44, 1.71, 13.45], [-4.44, 0.0, 15.67], [-2.22, 4.68, 15.67], [-2.22, 3.19, 17.89], [-4.44, 1.71, 17.89], [-4.44, 0.0, 20.11], [-2.22, 4.68, 20.11], [-2.23, 3.21, 22.35], [-4.45, 1.77, 22.33], [-4.32, 6.15, 24.25], [-2.17, 4.48, 24.68], [-2.14, 2.51, 26.65], [-4.57, 1.47, 26.52], [-0.01, 5.94, 7.32], [-11.12, 4.46, 6.57], [-11.11, 3.25, 8.95], [-13.33, 1.75, 9.01], [0.0, 0.0, 11.23], [-11.11, 4.68, 11.23], [-11.11, 3.19, 13.45], [0.0, 1.71, 13.45], [0.0, 0.0, 15.67], [-11.11, 4.68, 15.67], [-11.11, 3.19, 17.89], [0.0, 1.71, 17.89], [0.0, 0.0, 20.11], [-11.11, 4.68, 20.11], [-11.01, 3.2, 22.35], [0.01, 1.79, 22.24], [-0.02, 6.18, 24.14], [-11.01, 4.78, 24.52], [-11.78, 3.47, 26.71], [-13.21, 1.37, 26.39], [-3.99, 3.02, 39.51], [-5.99, 3.66, 38.68], [-5.32, 2.38, 37.0], [-7.33, 3.02, 36.15], [-3.99, 3.02, 34.47], [-5.99, 3.66, 33.63], [-5.32, 2.38, 31.93], [-7.33, 3.02, 31.08], [-6.69, 1.71, 29.4], [-6.04, 3.67, 28.62], [-10.65, 3.02, 39.51], [-12.65, 3.66, 38.68], [-11.99, 2.38, 37.0], [-0.66, 3.02, 36.15], [-10.66, 3.02, 34.47], [-12.66, 3.66, 33.63], [-12.0, 2.38, 31.93], [-0.65, 3.02, 31.06], [-13.29, 1.72, 29.32], [-12.6, 3.69, 28.62], [-7.99, 4.3, 39.51], [-9.99, 4.93, 38.68], [-9.32, 3.66, 37.0], [-11.33, 4.3, 36.15], [-7.99, 4.3, 34.47], [-9.99, 4.94, 33.63], [-9.32, 3.66, 31.94], [-11.33, 4.29, 31.1], [-10.66, 3.01, 29.42], [-9.98, 4.93, 28.76], [-5.32, 5.57, 39.51], [-7.32, 6.21, 38.68], [-6.66, 4.93, 37.0], [-8.66, 5.57, 36.15], [-5.33, 5.57, 34.47], [-7.32, 6.21, 33.63], [-6.66, 4.94, 31.94], [-8.65, 5.57, 31.11], [-8.02, 4.34, 29.41], [-7.31, 6.22, 28.75], [-1.32, 4.3, 39.51], [-3.32, 4.93, 38.68], [-2.66, 3.66, 37.0], [-4.66, 4.3, 36.15], [-1.33, 4.3, 34.47], [-3.32, 4.94, 33.63], [-2.66, 3.65, 31.93], [-4.67, 4.3, 31.08], [-3.98, 3.06, 29.39], [-3.34, 4.95, 28.74], [-11.99, 5.57, 39.51], [-0.65, 6.21, 38.68], [-13.32, 4.93, 37.0], [-1.99, 5.57, 36.15], [-11.99, 5.57, 34.47], [-0.66, 6.21, 33.63], [-13.33, 4.93, 31.94], [-2.0, 5.58, 31.1], [-1.32, 4.33, 29.39], [-0.68, 6.17, 28.79], [-9.32, 0.46, 39.51], [-11.32, 1.1, 38.68], [-10.66, 6.21, 37.0], [-12.66, 0.46, 36.15], [-9.33, 0.46, 34.47], [-11.32, 1.1, 33.63], [-10.66, 6.21, 31.95], [-12.66, 0.46, 31.1], [-11.97, 5.59, 29.4], [-11.28, 1.07, 28.78], [-6.65, 1.74, 39.51], [-8.65, 2.38, 38.68], [-7.99, 1.1, 37.0], [-9.99, 1.74, 36.15], [-6.66, 1.74, 34.47], [-8.66, 2.38, 33.63], [-7.99, 1.11, 31.94], [-9.99, 1.74, 31.11], [-9.35, 0.43, 29.41], [-8.67, 2.35, 28.72], [-2.65, 0.46, 39.51], [-4.65, 1.1, 38.68], [-3.99, 6.21, 37.0], [-5.99, 0.46, 36.15], [-2.66, 0.46, 34.47], [-4.66, 1.1, 33.63], [-3.99, 6.21, 31.93], [-5.98, 0.47, 31.08], [-5.33, 5.57, 29.38], [-4.65, 1.11, 28.64], [-13.32, 1.74, 39.51], [-1.99, 2.38, 38.68], [-1.32, 1.1, 37.0], [-3.33, 1.74, 36.15], [-13.33, 1.74, 34.47], [-1.99, 2.38, 33.63], [-1.32, 1.11, 31.93], [-3.32, 1.74, 31.07], [-2.62, 0.44, 29.39], [-2.02, 2.43, 28.65]], "largest_force_eV_per_A": 0.019}, "notes_on_the_results": {"warnings": ["r²SCAN inverts InGaSb₂'s bands, at least with spin–orbit coupling, so its shifts are those of its p and s levels at Γ, which were told apart once beforehand. Its edges are less sure for that.", "The Fermi level has reached r²SCAN's own conduction band, whose carriers hold it back, so the barriers are less sure. The edges are read just behind the relaxed atoms.", "A negative barrier's size isn't reliable, since the edges were corrected after the charge had settled, and the k-mesh misses the band's extremum. It means that there is little or no barrier, and that the other is about the gap."]}, "run_times": ["structure search with the learned potential PET-MAD and D3 (160 atoms): 235 s on 16 vCPUs (AMD EPYC).", "r²SCAN+rVV10 potentials and edges of a bulk crystal in our DFT code (4 atoms): 4 s on 16 vCPUs (AMD EPYC).", "HSE06 band edges of a bulk crystal in our DFT code (4 atoms): 6 s on 16 vCPUs (AMD EPYC).", "r²SCAN+rVV10 relaxation of a slab in our DFT code, 5 runs (60 to 160 atoms): 112 to 776 s each on 16 vCPUs (AMD EPYC, Intel Xeon).", "r²SCAN+rVV10 single point of a slab in our DFT code, 2 runs (160 atoms): 363 to 401 s each on 60 vCPUs (AMD EPYC, Intel Xeon).", "r²SCAN+rVV10 single point of a slab in our DFT code, 3 runs (60 to 100 atoms): 132 to 154 s each on 16 vCPUs (AMD EPYC, Intel Xeon)."]}